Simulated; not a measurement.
{"formula": "Y2(CO3)3", "space_group": "I2_13", "property": "surface energy and band edges", "of": {"face": "(1 0 0)", "terminations": ["half a plane of O, with C at 0.32 Å beneath it as cut", "half a plane of O, with Y2O at 0.93 Å beneath it as cut"]}, "method": {"name": "r²SCAN on a slab", "program": "dft"}, "notes": ["The cut leaves half of one plane on each side, and a face that ends in a whole plane can have very different values.", "The cut breaks 9.6 Y–O (2.35 to 2.55 Å) and 2.4 C–O (1.28 Å) bonds per nm², for the two new faces together.", "The slab's two sides differ, so its energy and stress are their means, and any pair of numbers is in the order of the terminations.", "The slab is bare and stoichiometric. A learned potential (PET-OMat) chose its cut.", "The remaining notes are on the crystal's structure and ground state.", "The gap in r²SCAN is typically 20 to 30% too narrow, by our tests."], "caution": "Some of these results are doubtful; see the notes after them.", "structure": {"cell": {"a": 9.12}, "sites": [["Y", "8a", 0.0281, 0.0281, 0.0281], ["C", "12b", 0.3371, 0, 0.25], ["O", "12b", 0.4778, 0, 0.25], ["O", "24c", 0.0032, 0.3723, 0.2694]], "relaxed_in": "r²SCAN", "starting_structure": "a guess, made by putting other elements into another crystal's structure, and relaxing or resizing it with learned potentials", "slab": {"atoms": 140, "thickness_A": 22.8, "surface_cell": {"a": 9.12, "b": 9.12, "gamma": 90.0}}}, "values": {"mean_surface_energy_J_per_m2": null, "ionisation_energy_eV": null, "electron_affinity_eV": null}, "ground_state": {"method": "r²SCAN", "program": "dft", "energy_above_hull_meV_per_atom": 0, "magnetic_order": "none"}, "notes_on_the_results": {"notes": ["As cut, the slab has an electric field inside, from a polar cut or from charge that passes between its sides, and it wasn't relaxed. Another termination of this face needn't have one. Such a field tilts a slab's levels, and makes its energy depend on its thickness. So its figures are unreliable, and none is given as a value."], "on_the_method": {"known_error": "None applies, since it gives no value."}}, "run_times": {"this_property": ["The learned potential PET-OMat, first guess at the structure, which DFT may not use (28 atoms): 9 s on 4 vCPUs (AMD EPYC).", "The learned potential PET-OMat, screening and relaxations of candidate slabs, 5 runs: from 2.5 min to 9.9 min (both of those: at most 128 atoms, 1 face) on 16 vCPUs, summing to 32 min.", "r²SCAN single point, 17 runs: from 11 s (28 atoms, 42 k-points) to 7.5 min (168 atoms, 28 k-points, cell with vacuum) on 16 vCPUs (AMD EPYC), summing to 37 min.", "r²SCAN single point, 2 runs (28 atoms): 13 s (54 k-points) and 15 s (40 k-points) on 4 vCPUs (Intel Xeon).", "r²SCAN relaxation in a fixed cell, 4 runs (cell with vacuum): from 40 s (112 atoms, 4 k-points, 6 steps) to 4.9 min (168 atoms, 6 k-points, 12 steps) on 16 vCPUs (AMD EPYC), summing to 9.4 min.", "r²SCAN single point with band energies, 2 runs (168 atoms, cell with vacuum): 1.7 min (4 k-points, bands at 6 k-points) and 4.9 min (6 k-points, bands at 17 k-points) on 16 vCPUs (AMD EPYC).", "r²SCAN single point with band energies (28 atoms, 3×3×3 k-mesh, bands at 1 k-point): 9 s on 4 vCPUs (Intel Xeon).", "HSE06 single point with band energies (28 atoms, 3×3×3 k-mesh, bands at 3 k-points): 23 s on 16 vCPUs (AMD EPYC).", "HSE06 single point (112 atoms, 1 k-point, cell with vacuum): 59 s on 16 vCPUs (AMD EPYC).", "Together these used 23 vCPU-hours.", "These runs were for 4 cuts of its faces together."]}}